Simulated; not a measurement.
{"series": "The size of Ru on a site of Al in crystals with a gap, at the charge +1", "what_changes": "the host", "about": "These values are gathered from the members' own records, and the series may have further members that aren't given here. A pair of members is compared in the methods that have both. The methods disagree on it if two put it in opposite orders, each by more than any stated margin, and it's otherwise too close to tell if one is within that margin. Signs are counted likewise. A percentage is null where the mean size is within the margin. Agreement between methods doesn't show that they're right.", "quantities": [{"quantity": "the relaxation volume with the Fermi level tied to the conduction band's edge, in Å³", "methods_and_checks": ["Plane-wave PAW DFT, from supercells' stresses, with each method on its own lattice. Against measurements, and as a share of their mean size, HSE06 missed the volumes of 12 dopants in Si, Ge, GaAs and diamond by 20% on average, the pressure shifts of 16 levels in Si, Ge, GaAs and InP by 19%, and the traceless dipoles of 6 defects in Si and diamond by 26%, with every clear sign right. Most of those levels' shifts are largely the band's own. No other host was checked, and so no oxide or nitride."], "members": [{"member": "wurtzite AlN", "HSE06": 10.4, "DD-r²SCAN": 10.5, "r²SCAN": 10.6}, {"member": "α-Al2O3", "HSE06": 14.2, "DD-r²SCAN": 14.0, "r²SCAN": 14.3}], "agreement": {"margin": 0.7, "all methods": {"on_each_member's_sign": {"agree": 2, "disagree": 0}, "on_each_pair's_order": {"agree": 1, "disagree": 0}}, "DD-r²SCAN against HSE06": {"on_each_member's_sign": {"agree": 2, "disagree": 0}, "on_each_pair's_order": {"agree": 1, "disagree": 0}, "mean_difference": -0.05, "mean_absolute_difference_as_percent_of_the_mean_size": 1.2, "mean_absolute_difference_in_changes_between_members_as_percent_of_their_mean_size": 7.9}, "r²SCAN against HSE06": {"on_each_member's_sign": {"agree": 2, "disagree": 0}, "on_each_pair's_order": {"agree": 1, "disagree": 0}, "mean_difference": 0.15, "mean_absolute_difference_as_percent_of_the_mean_size": 1.2, "mean_absolute_difference_in_changes_between_members_as_percent_of_their_mean_size": 2.6}}}]}